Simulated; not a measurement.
{"subject": "Segregation of O to the Σ11 (113)[1-10] symmetric tilt boundary of Mo (bcc)", "series": ["Guests at the Σ11 (113)[1-10] symmetric tilt boundary of Mo (bcc), in which the guest changes", "O at the grain boundaries of Mo (bcc), in which the boundary changes", "O at the Σ11 (113)[1-10] symmetric tilt boundary of bcc metals, in which the host changes"], "method": "Plane-wave PAW r²SCAN, at a cutoff of 540 eV, with no spin–orbit coupling, zero-point energy or entropy. The periodic cell has 168 sites and one guest for every 0.99 nm² of the boundary, 10.0 Å from its images. Its size is fixed, and its second boundary, whose atoms are held, is 13.6 Å away. The learned potential PET-MAD proposed forms at the boundary from 186 starts. r²SCAN relaxed 24 of those forms, mostly the likeliest to be lowest. The perfect crystal, in a cell of 128 sites, was searched likewise. The starts had the guest both on sites and in holes, and an atom that it replaces goes to the perfect crystal. A guest beside a vacancy wasn't tried, and a large one may lie lower there. Relaxations ran to 0.015 eV/Å, looser than the program's default, on 4 k-points with a Gaussian smearing of 0.25 eV. Each energy is a single point on 22 k-points, at a smearing of 0.15 eV, with a search for lower electronic states, extrapolated to no smearing. In those the program solves a few k-points and interpolates to the rest, which isn't its default, and the search's trials take a coarser mesh. The other cells' meshes are about as dense. The other methods are such single points on r²SCAN's lowest structures, scaled to their own volume of Mo: PBEsol (510 eV, lengths × 0.9932) and RPBE (510 eV, lengths × 1.008). Neighbours are an element's atoms up to 1.25 times as far as its nearest. A segregation energy is a form's energy less that of the guest's lowest form in the perfect crystal, so a negative one means that the boundary binds it. Whether the guest would dissolve or precipitate isn't tested.", "known_errors": "In our tests on 14 cases in metals, twice the area moved the lowest segregation energy by 0.04 eV on average (6% of the mean size, and at most 0.20 eV), and the change in the work of separation by 0.05 eV on average (5% of the mean size, and at most 0.39 eV). Harder searches on other potentials found a form over 0.05 eV lower, in the bulk or at the boundary, in none of 40 random cases, and on the faces in 1 of 40.", "lab_check": "This sort missed its lab check, of segregation energies in metals. Differences between guests' enthalpies in one metal were off by 0.43 eV, or 139% of their measured size. The median of three of our higher-energy boundaries stood for a polycrystal. Ours is the lowest site's energy at 0 K, while a measurement is made hot, and averages over many sites.", "clean_boundary": {"method": "r²SCAN", "crystal": "bcc", "sigma": 11, "disorientation_deg": 50.48, "energy_J_m2": 2.032, "excess_volume_A": 0.28, "work_of_separation_J_m2": 4.6, "roomiest_hole_radius_A": 2.22, "roomiest_hole_radius_in_the_bulk_A": 1.76, "repeat_in_coincidence_cells": 1, "found_by": "A search of 5,109 trials on interatomic potentials, ranked by the learned PET-MAD, varied the grains' slide, the boundary's number of atoms and its repeat, at the crystal's composition. r²SCAN relaxed the lowest candidates, and this is the lowest of those that ended soundly, or the simplest that ties with it."}, "in_the_perfect_crystal": [{"form": "interstitial", "r²SCAN": {"nearest_site_of_the_clean_cell_A": 1.74, "guest_to_neighbours_A": {"Mo": [1.95, 1.96, 1.96, 1.96]}, "guest_Voronoi_volume_A3": 10.2, "largest_move_of_the_host_A": 0.21, "guest_Bader_charge_e": -1.24}}, {"form": "in place of Mo", "r²SCAN": {"site_without_the_guest": {"neighbours": "14 Mo at a mean 2.91 Å", "Voronoi_volume_A3": 15.6}, "guest_off_that_site_A": 1.3, "guest_to_neighbours_A": {"Mo": [2.03, 2.18, 2.18, 2.19, 2.19]}, "guest_Voronoi_volume_A3": 13.4, "largest_move_of_the_host_A": 0.18, "guest_Bader_charge_e": -1.2, "above_the_lowest_eV": 0.33}}], "at_the_boundary": [{"form": "interstitial, 1.3 Å from the plane", "such_places_per_nm2": 6.07, "r²SCAN": {"nearest_site_of_the_clean_cell_A": 1.41, "guest_to_neighbours_A": {"Mo": [2.06, 2.07, 2.09, 2.23, 2.25]}, "guest_Voronoi_volume_A3": 12.3, "largest_move_of_the_host_A": 0.83, "guest_Bader_charge_e": -1.24, "segregation_energy_eV": -2.5}}, {"form": "interstitial, 0.9 Å from the plane", "such_places_per_nm2": 6.07, "r²SCAN": {"nearest_site_of_the_clean_cell_A": 1.73, "guest_to_neighbours_A": {"Mo": [2.05, 2.07, 2.08, 2.23, 2.28]}, "guest_Voronoi_volume_A3": 12.3, "largest_move_of_the_host_A": 0.39, "guest_Bader_charge_e": -1.24, "segregation_energy_eV": -2.48}}, {"form": "interstitial, 0.2 Å from the plane", "such_places_per_nm2": 3.04, "r²SCAN": {"nearest_site_of_the_clean_cell_A": 2.0, "guest_to_neighbours_A": {"Mo": [2.13, 2.24, 2.24, 2.27, 2.29, 2.4, 2.46]}, "guest_Voronoi_volume_A3": 10.8, "largest_move_of_the_host_A": 0.19, "guest_Bader_charge_e": -1.26, "segregation_energy_eV": -2.39}}, {"form": "interstitial, 0.3 Å from the plane", "such_places_per_nm2": 6.07, "r²SCAN": {"nearest_site_of_the_clean_cell_A": 1.68, "guest_to_neighbours_A": {"Mo": [2.0, 2.01, 2.03, 2.07]}, "guest_Voronoi_volume_A3": 12.1, "largest_move_of_the_host_A": 0.8, "guest_Bader_charge_e": -1.23, "segregation_energy_eV": -2.39}}, {"form": "interstitial, 0.8 Å from the plane", "such_places_per_nm2": 3.04, "r²SCAN": {"nearest_site_of_the_clean_cell_A": 1.68, "guest_to_neighbours_A": {"Mo": [2.02, 2.06, 2.06, 2.33, 2.34]}, "guest_Voronoi_volume_A3": 12.3, "largest_move_of_the_host_A": 0.39, "guest_Bader_charge_e": -1.24, "segregation_energy_eV": -2.2}}, {"form": "interstitial, 1.2 Å from the plane", "such_places_per_nm2": 3.04, "r²SCAN": {"nearest_site_of_the_clean_cell_A": 1.36, "guest_to_neighbours_A": {"Mo": [2.02, 2.06, 2.06, 2.34, 2.38]}, "guest_Voronoi_volume_A3": 12.4, "largest_move_of_the_host_A": 0.84, "guest_Bader_charge_e": -1.24, "segregation_energy_eV": -2.14}}, {"form": "interstitial, 1.6 Å from the plane", "such_places_per_nm2": 3.04, "r²SCAN": {"nearest_site_of_the_clean_cell_A": 1.95, "guest_to_neighbours_A": {"Mo": [2.09, 2.14, 2.15, 2.25, 2.26, 2.29]}, "guest_Voronoi_volume_A3": 10.8, "largest_move_of_the_host_A": 0.15, "guest_Bader_charge_e": -1.26, "segregation_energy_eV": -1.94}}, {"form": "interstitial, 1.9 Å from the plane", "such_places_per_nm2": 3.04, "r²SCAN": {"nearest_site_of_the_clean_cell_A": 1.62, "guest_to_neighbours_A": {"Mo": [2.09, 2.14, 2.15, 2.23, 2.23, 2.28]}, "guest_Voronoi_volume_A3": 10.7, "largest_move_of_the_host_A": 0.57, "guest_Bader_charge_e": -1.27, "segregation_energy_eV": -1.91}}, {"form": "in place of Mo, 0.2 Å from the plane (the tightest site)", "such_places_per_nm2": 3.04, "r²SCAN": {"site_without_the_guest": {"neighbours": "11 Mo at a mean 2.77 Å", "Voronoi_volume_A3": 15.1}, "guest_off_that_site_A": 1.19, "guest_to_neighbours_A": {"Mo": [2.03, 2.16, 2.17, 2.18, 2.18]}, "guest_Voronoi_volume_A3": 12.7, "largest_move_of_the_host_A": 0.35, "guest_Bader_charge_e": -1.23, "segregation_energy_eV": -1.85}}, {"form": "interstitial, 1.1 Å from the plane", "such_places_per_nm2": 6.07, "r²SCAN": {"nearest_site_of_the_clean_cell_A": 1.78, "guest_to_neighbours_A": {"Mo": [2.07, 2.09, 2.09, 2.12, 2.34]}, "guest_Voronoi_volume_A3": 11.6, "largest_move_of_the_host_A": 0.29, "guest_Bader_charge_e": -1.22, "segregation_energy_eV": -1.81}}, {"form": "interstitial, 1.4 Å from the plane", "such_places_per_nm2": 6.07, "r²SCAN": {"nearest_site_of_the_clean_cell_A": 1.58, "guest_to_neighbours_A": {"Mo": [2.06, 2.08, 2.08, 2.11, 2.36]}, "guest_Voronoi_volume_A3": 11.6, "largest_move_of_the_host_A": 0.65, "guest_Bader_charge_e": -1.22, "segregation_energy_eV": -1.78}}, {"form": "interstitial, 1.8 Å from the plane", "such_places_per_nm2": 6.07, "r²SCAN": {"nearest_site_of_the_clean_cell_A": 1.22, "guest_to_neighbours_A": {"Mo": [2.1, 2.11, 2.12, 2.14, 2.2]}, "guest_Voronoi_volume_A3": 11.2, "largest_move_of_the_host_A": 1.02, "guest_Bader_charge_e": -1.26, "segregation_energy_eV": -1.62}}, {"form": "interstitial, 0.2 Å from the plane", "such_places_per_nm2": 3.04, "r²SCAN": {"nearest_site_of_the_clean_cell_A": 1.83, "guest_to_neighbours_A": {"Mo": [2.02, 2.02, 2.18, 2.19, 2.3, 2.31]}, "guest_Voronoi_volume_A3": 10.4, "largest_move_of_the_host_A": 0.2, "guest_Bader_charge_e": -1.28, "segregation_energy_eV": -1.59}}, {"form": "interstitial, 2.2 Å from the plane", "such_places_per_nm2": 6.07, "r²SCAN": {"nearest_site_of_the_clean_cell_A": 1.17, "guest_to_neighbours_A": {"Mo": [2.1, 2.11, 2.12, 2.14, 2.2]}, "guest_Voronoi_volume_A3": 11.2, "largest_move_of_the_host_A": 1.1, "guest_Bader_charge_e": -1.26, "segregation_energy_eV": -1.5}}], "lowest_form": {"segregation_energy_eV": {"r²SCAN": -2.5, "PBEsol": -2.4, "RPBE": -2.26}, "agreement": "The methods agree on the sign. In r²SCAN, PBEsol and RPBE the boundary binds the guest. They span 0.24 eV, or 10% of the largest."}, "cohesion": {"method": "The cell is parted at the weakest cut that was found for the clean boundary (others may be as weak) by 13 Å of vacuum, with a dipole correction, and relaxed. The change in the work of separation is the guest's energy on the faces less that in its lowest form at the boundary (Rice and Wang's measure), so a positive one strengthens it and a negative one embrittles it. This is ideal brittle parting, with no plasticity, and it matters only as far as the guest gathers there. r²SCAN relaxed 9 of the potential's forms on the faces.", "lab_check": "This sort passed its lab check, of the sign of a guest's effect on cohesion in metals. Most of those measurements are loose, and the size of the change is unchecked.", "with_the_guest_in_its_lowest_form_on_or_just_under_either_face": {"form": "added, 0.8 Å beyond the outermost plane of a face", "r²SCAN": {"guest_to_neighbours_A": {"Mo": [1.91, 1.93]}, "largest_move_of_the_host_A": 0.13, "guest_Bader_charge_e": -1.07, "change_in_work_function_eV": 0.15, "segregation_energy_eV": -4.16}, "change_in_work_of_separation_eV_per_guest": {"r²SCAN": -1.66, "PBEsol": -1.64, "RPBE": -1.93}, "at_this_coverage": {"r²SCAN": {"J_m2": -0.27, "percent_of_the_clean_work": -5.9}}, "agreement": "The methods agree on the sign. In r²SCAN, PBEsol and RPBE it lowers the work of separation of the boundary. They span 0.29 eV, or 15% of the largest."}, "with_the_guest_left_where_that_cut_finds_it": {"form": "added, 0.2 Å beyond the outermost plane of a face", "r²SCAN": {"guest_to_neighbours_A": {"Mo": [1.99, 1.99, 2.18]}, "largest_move_of_the_host_A": 0.14, "guest_Bader_charge_e": -1.14, "change_in_work_function_eV": 0.01, "segregation_energy_eV": -3.95}, "change_in_work_of_separation_eV_per_guest": {"r²SCAN": -1.45, "PBEsol": -1.46, "RPBE": -1.63}, "at_this_coverage": {"r²SCAN": {"J_m2": -0.24, "percent_of_the_clean_work": -5.1}}, "agreement": "The methods agree on the sign. In r²SCAN, PBEsol and RPBE it lowers the work of this parting, which isn't the easiest. They span 0.18 eV, or 11% of the largest."}}, "structure": {"about": "The lowest form at the boundary, relaxed in r²SCAN, in Å, from the guest outwards. The boundary is normal to z.", "cell": [[6.684, 7.389, 0.0], [-6.684, 7.389, 0.0], [0.0, 0.0, 27.151]], "atoms": "O 0.00 0.00 0.00; Mo 1.56 -1.27 0.41; Mo -0.84 -0.50 1.83; Mo -0.82 0.95 -1.67; Mo 1.38 1.43 1.02; Mo -0.81 -1.80 -1.09; Mo 1.46 -1.13 -2.62; Mo -3.11 -1.14 0.36; Mo 1.45 2.84 -1.08; Mo -0.82 2.18 2.46; Mo -3.05 1.44 1.07; Mo -0.81 3.49 0.21; Mo -0.81 -3.16 1.50; Mo 1.42 0.15 3.32; Mo 1.44 1.49 -3.20; Mo 3.63 0.79 -1.24; Mo 1.42 -2.49 2.88; Mo 3.66 -0.52 1.80; Mo -0.80 -0.45 -4.01; Mo -3.04 -1.10 -2.58; Mo 1.42 -3.90 0.21; Mo -3.05 2.75 -1.07; Mo 3.67 -1.86 -1.10; Mo -0.81 3.59 -2.38; Mo -3.04 0.14 3.32; Mo -3.06 1.50 -3.24; Mo 1.42 4.23 1.49; Mo 1.42 -3.82 -2.37; Mo -0.81 -1.86 4.30; Mo -0.81 -4.62 -1.08; Mo -0.81 -3.09 -3.64; Mo 3.63 2.15 2.39; Mo -3.03 -2.48 2.88; Mo -0.81 0.80 4.75; Mo -3.03 -3.86 0.22; Mo 1.42 2.85 3.82; Mo 3.68 -3.18 1.50; Mo -0.81 2.23 -4.61; Mo -3.02 -3.80 -2.37; Mo 3.66 -0.46 -4.00; Mo -5.25 0.79 -1.22; Mo -5.28 -0.51 1.79; Mo -3.04 2.86 3.84; Mo 1.42 0.21 -5.50; Mo -0.80 4.91 2.88; Mo 1.42 -2.43 -5.06; Mo 1.43 4.29 -3.67; Mo 1.42 5.56 -1.11; Mo 3.65 -1.86 4.29; Mo 1.42 -5.24 2.41; Mo -0.81 -4.54 3.83; Mo 1.42 -1.19 5.71; Mo 3.65 0.81 4.73; Mo 3.65 -3.12 -3.67; Mo -0.81 -5.96 1.05; Mo 3.65 2.22 -4.58; Mo -3.04 0.21 -5.50; Mo -0.81 6.24 0.36; Mo -0.81 3.51 5.24; Mo -3.03 -2.43 -5.06; Mo 1.42 1.49 6.19; Mo -3.04 -1.20 5.71; Mo -5.27 -0.46 -4.00; Mo 1.42 -3.89 5.23; Mo 5.87 0.15 3.31; Mo -0.81 -1.79 -6.46; Mo -0.81 -5.91 -3.21; Mo 1.43 2.92 -5.99; Mo -0.80 6.29 -2.58; Mo -0.81 0.88 -6.92; Mo 1.41 -5.17 -4.59; Mo -3.04 1.48 6.19; Mo -0.80 4.96 -5.07; Mo -5.27 0.81 4.74; Mo 1.42 5.53 4.29; Mo -3.04 -3.89 5.22; Mo -0.81 -0.54 7.13; Mo -3.04 2.92 -6.00; Mo -0.81 -3.20 6.68; Mo -0.81 -4.47 -5.99; Mo 3.65 -1.79 -6.46; Mo 3.65 0.88 -6.92; Mo -0.81 2.14 7.59; Mo 1.42 4.19 6.68; Mo 3.65 -0.54 7.13; Mo 5.88 0.21 -5.49; Mo 1.42 -1.12 -7.88; Mo 3.65 -3.20 6.68; Mo -0.81 3.58 -7.42; Mo 1.42 -3.81 -7.41; Mo -0.81 6.19 5.71; Mo -3.04 -1.12 -7.88; Mo -0.81 -5.90 6.19; Mo 1.42 -2.54 8.10; Mo 1.42 1.57 -8.36; Mo 1.42 0.09 8.54; Mo 1.42 5.60 -6.47; Mo 3.65 2.14 7.58; Mo -5.27 0.88 -6.92; Mo -3.03 -3.81 -7.40; Mo -5.27 -0.54 7.13; Mo -3.03 -2.54 8.09; Mo -3.03 1.57 -8.36; Mo -3.04 0.09 8.54; Mo 1.42 -5.25 7.59; Mo -0.81 -0.46 -9.30; Mo -0.81 -3.13 -8.84; Mo -0.81 4.86 8.10; Mo 1.42 2.85 8.99; Mo -0.81 -1.88 9.63; Mo -3.04 2.84 8.99; Mo 1.42 4.26 -8.85; Mo -0.81 0.77 9.93; Mo 3.65 -0.46 -9.30; Mo -0.81 2.23 -9.78; Mo 3.65 -3.13 -8.85; Mo -0.81 6.27 -7.88; Mo -0.81 -4.54 8.99; Mo -0.81 -5.82 -8.36; Mo 5.87 0.09 8.54; Mo 3.65 -1.88 9.63; Mo 3.65 0.77 9.92; Mo 1.42 -2.45 -10.28; Mo 3.65 2.23 -9.77; Mo -5.26 -0.46 -9.30; Mo 1.42 0.19 -10.70; Mo -0.81 3.57 10.33; Mo -3.04 -2.45 -10.28; Mo 1.42 -3.82 10.33; Mo -3.04 0.19 -10.70; Mo 1.42 -5.16 -9.77; Mo 1.42 5.51 9.63; Mo 1.42 -1.23 11.05; Mo -5.26 0.77 9.93; Mo 1.42 1.50 11.19; Mo -3.04 -3.82 10.33; Mo -0.81 4.94 -10.28; Mo -3.04 -1.24 11.05; Mo 1.42 2.93 -11.19; Mo -3.04 1.50 11.19; Mo -0.81 -1.79 -11.76; Mo -3.04 2.93 -11.19; Mo -0.81 -4.46 -11.19; Mo -0.81 0.86 -12.10; Mo 5.88 0.19 -10.70; Mo 3.65 -1.79 -11.76; Mo -0.81 -0.47 12.51; Mo 3.65 0.86 -12.09; Mo -0.81 -5.89 11.19; Mo -0.81 6.15 11.05; Mo -0.81 2.31 12.47; Mo 3.65 -0.47 12.51; Mo 1.42 5.60 -11.76; Mo -0.81 3.66 -12.56; Mo -0.81 -3.11 12.72; Mo 1.42 -3.73 -12.56; Mo 3.65 2.31 12.47; Mo -5.26 0.86 -12.09; Mo 1.42 -1.14 -13.18; Mo -3.04 -3.73 -12.56; Mo 1.42 4.28 12.72; Mo 1.42 -5.08 12.47; Mo 1.42 1.57 -13.38; Mo -3.04 -1.14 -13.18; Mo -5.26 -0.47 12.51; Mo 3.65 -3.11 12.72; Mo -3.04 1.57 -13.38; Mo -0.81 6.25 -13.18; Mo -0.81 -5.82 -13.38"}, "run_times": ["relaxations with the learned potential PET-MAD, which propose the guest's sites, 3 runs (128 to 168 atoms): 91 to 720 s each on 16 vCPUs (AMD EPYC, Intel Xeon).", "r²SCAN relaxation, 5 runs (128 to 129 atoms): 162 to 527 s each on 8 vCPUs (AMD EPYC).", "r²SCAN single point, with a search for lower electronic states, in the DFT code, 21 runs (128 to 169 atoms): 36 to 150 s each on one H200.", "PBEsol stresses of the perfect crystal, for its lattice, in the DFT code (1 atoms): 5 s on 16 vCPUs (AMD EPYC).", "PBEsol single point, with a search for lower electronic states, in the DFT code (129 atoms): 242 s on 16 vCPUs (AMD EPYC).", "PBEsol single point, with a search for lower electronic states, in the DFT code, 6 runs (128 to 169 atoms): 30 to 53 s each on one H200.", "RPBE stresses of the perfect crystal, for its lattice, in the DFT code (1 atoms): 4 s on 16 vCPUs (AMD EPYC).", "RPBE single point, with a search for lower electronic states, in the DFT code (129 atoms): 234 s on 16 vCPUs (AMD EPYC).", "RPBE single point, with a search for lower electronic states, in the DFT code, 6 runs (128 to 169 atoms): 29 to 61 s each on one H200.", "r²SCAN relaxation, 26 runs (168 to 169 atoms): 439 to 1,899 s each on 16 vCPUs (AMD EPYC, Intel Xeon).", "r²SCAN single point, with a search for lower electronic states, in the DFT code (168 atoms): 2,609 s on 16 vCPUs (AMD EPYC).", "r²SCAN relaxation, 20 runs (168 to 169 atoms): 17 to 33 s each on one H200."]}